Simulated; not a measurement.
{"formula": "Tl2MoO2F4", "space_group": "Ama2", "property": "orbital make-up of the electronic states", "method": {"name": "r²SCAN, with Löwdin's projections of the states", "program": "our DFT code", "known_error": "In our tests on 61 crystals, our DFT code and VASP agreed within 0.05 eV on a centre and 1 point on a share nine times in ten, but another choice of orbitals often changes a share by 10 to 60% of itself, and typically moves a centre by 0.1 eV, or by 0.3 for an early metal's d and 0.7 for a metal's p."}, "notes": ["Our DFT code projects the states on free atoms' orbitals, made orthogonal by Löwdin's method, and our own script averages over energy, so counts and shares are approximate.", "A shell's centre is the mean energy of the middle 80% of its filled states, over all its element's atoms, and its marks are the means around their 10% and 90% points. Its count includes its share of the bonds, so a formally empty shell has one too.", "What a shell has below the lowest energy that is counted, as in the 2s bands of N, O and F, is left out, so its count can be short.", "Energies are from the valence-band top, and states are counted down to −12 eV, or −17 for Tl 6s. A shell may have gaps between its marks, so its centre is a mean and needn't be a level. Weight in a distant band can pull a mark far out, and the centre too.", "The shares of the highest filled and the lowest empty state are means over any states that are degenerate with them. Those within 0.3 eV can differ, since a flatter band nearby can outweigh that state.", "The rest of the states lies in shells that aren't named, such as most elements' outer s, or in no orbital, as between the atoms. Most metals' empty p shells aren't projected on, so their neighbours' counts and shares take in part of that weight.", "These states are calculated without spin–orbit coupling, which would split Tl 6p.", "The remaining notes are on the crystal's structure and ground state.", "In a wide-gap oxide of Ti, V, Nb, Ta, Mo or W, the gap in r²SCAN is typically 0 to 15% below the measured edge of absorption, by our tests."], "structure": {"cell": {"a": 6.79, "b": 14.496, "c": 6.152}, "sites": [["Tl", "4b", 0.25, 0.0597, 0], ["Tl", "4b", 0.25, 0.2377, 0.485], ["Mo", "4b", 0.25, 0.3823, 0.9925], ["O", "8c", 0.0538, 0.3773, 0.1686], ["F", "4b", 0.25, 0.0105, 0.4376], ["F", "4b", 0.25, 0.248, 0.9466], ["F", "8c", 0.0615, 0.3742, 0.7281]], "relaxed_in": "r²SCAN", "starting_structure": "a guess, made by putting other elements into another crystal's structure, and relaxing or resizing it with learned potentials"}, "values": {"filled_shells": {"Tl 6s": {"electrons_per_atom": 1.9, "centre_eV": -1.62, "lower_mark_eV": -4.6, "upper_mark_eV": -0.1}, "Tl 6p": {"electrons_per_atom": 0.4, "centre_eV": -2.99, "lower_mark_eV": -5.0, "upper_mark_eV": -0.9}, "Mo 4d": {"electrons_per_atom": 3.2, "centre_eV": -4.27, "lower_mark_eV": -5.3, "upper_mark_eV": -1.9}, "O 2p": {"electrons_per_atom": 4.6, "centre_eV": -2.15, "lower_mark_eV": -4.5, "upper_mark_eV": -0.6}, "F 2p": {"electrons_per_atom": 5.6, "centre_eV": -2.91, "lower_mark_eV": -4.9, "upper_mark_eV": -1.4}}, "shares_within_0.3_eV_of_the_valence_band_top_percent": {"Tl 6s": 48, "O 2p": 30, "F 2p": 17, "Mo 4d": 2, "Tl 6p": 2, "the rest": 2}, "shares_within_0.3_eV_of_the_conduction_band_bottom_percent": {"Mo 4d": 61, "O 2p": 19, "F 2p": 11, "Tl 6p": 5, "the rest": 3}, "shares_of_the_highest_filled_state_percent": {"Tl 6s": 59, "O 2p": 19, "F 2p": 17, "Mo 4d": 1, "Tl 6p": 1, "the rest": 2}, "shares_of_the_lowest_empty_state_percent": {"Mo 4d": 63, "O 2p": 19, "F 2p": 9, "Tl 6p": 7, "the rest": 3}}, "ground_state": {"method": "r²SCAN", "program": "our DFT code", "energy_above_hull_meV_per_atom": 0, "magnetic_order": "none"}, "run_times": {"this_property": ["Our DFT code, r²SCAN single point with density of states (18 atoms, 100 k-points, 800-point k-mesh for the density of states): 84 s on 16 vCPUs (Intel Xeon)."]}}